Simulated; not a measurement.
{"reaction": "Sn(CH3)Cl3 + Al(CH3)3 → Sn(CH3)2Cl2 + Al(CH3)2Cl", "what": "Exchange of ligands in the gas: Cl on Sn changes places with CH3 on the Al of Al(CH3)3.", "about": "One reaction of two uncharged molecules in the gas. The first is a precursor for atomic layer or chemical vapour deposition, a fragment of one or the product of its earlier exchanges, and the other a co-reactant, etchant, by-product or radical that it may meet. Such reactions run where doses overlap, and are only analogues of those on a surface. The reaction was listed by rule, so the same pair may react faster in another way, and its molecules may never have been made. Each is taken as a monomer, though some, such as BH3 and many of Al's, dimerise. Formulas show which atoms are joined, and no multiple bonds.", "method": {"program": "PySCF 2.15.1, in Gaussian basis sets with density fitting. Elements beyond Kr have scalar-relativistic core potentials, and lighter ones no relativity.", "search": "The learned potential OrbMol-v2 searched each molecule's shapes, conformers and spins. It sought the path from random guesses with the bonds half made, and by drawing the free molecules together, and followed each saddle down on both sides. Isomers of one complex are taken to interconvert freely.", "structures": "The lowest few forms of each molecule and the lowest path's saddles were relaxed in ωB97X-D3(BJ), in def2-TZVP with def2-SVP on C and H. So were that path's intermediates, and the reactants' complex and the deepest one where the potential binds them by over 34 kJ/mol, in one whole spin. That functional also gave the harmonic vibrations (by finite differences), the dipoles, the Mayer bond orders and the Hirshfeld charges, whose free atoms are spherical, spin-restricted Hartree–Fock ones.", "energies": "Single points on those structures in def2-TZVPD, with no counterpoise correction. ωB97M-V is the main method, and each molecule has the spin that is lowest in it. Open shells are unrestricted, and so is a singlet saddle, pair's complex or molecule with a partly filled d shell, where ωB97X-D3(BJ) finds that lower. Those states were tested for stability only in that functional, from which the others start. The d⁰ molecules of Cr, Ru and Os were tested too, unless a doubt says otherwise, but are taken as open shells only where all four functionals prefer that by 8 kJ/mol or more, since exact exchange favours it. Other singlet molecules are restricted and untested. r²SCAN has no exact exchange, and usually puts barriers too low. Spin–orbit coupling is left out, but for the levels of free O, OH and halogen atoms, which are from separate first-order PBE0 runs in our DFT code.", "CCSD(T)": "On restricted Hartree–Fock orbitals with a frozen core, in def2-TZVPP, plus MP2's change on going to def2-QZVPP. It isn't extrapolated to a complete basis. Transition metals' outer s and p shells, and the d shells of Ga to Br and In to I, are correlated in these valence bases with no counterpoise correction, which overbinds their saddles and complexes (by up to 26 kJ/mol, or 39%, in a few tests in MP2).", "thermal_terms": "Ideal gases at 1 bar, of rigid rotors with unscaled harmonic vibrations, each in one conformer. The entropy of modes under about 100 cm⁻¹ is damped by Grimme's formula. All the methods share these terms.", "rates": "Transition-state theory from the free reactants over each saddle, with Eckart's tunnelling. That is in series with their meeting, as hard spheres 5 Å across, and with the products' parting, by detailed balance with such a meeting (or for a single product, with its falling apart at kT/h). They're forward rates, in the limit of high pressure, with any complex in a steady state. An error of 10 kJ/mol changes one eightfold at 300 °C. The shared entropies' error can be tenfold too, and isn't in the spread."}, "known_errors": ["Against measurements on small molecules, ωB97M-V missed three of our five marks. Its reaction enthalpies are off by 7 kJ/mol on average (8%) in 27 cases with no transition metal, which passed, and by 20 (24%) in 14 with one, which missed. Its 16 rates of abstraction are off threefold on average, which passed. Its 12 other rates are off twentyfold, and their changes between like cases by 106%, which missed. The worst are its only two of transition metals: Ti(NMe2)4 with NH3 is ten million times too slow, for no known reason, and Fe(CO)4 with H2, which changes spin, 20,000 times too fast. Its 20 activation energies are off by 7 kJ/mol (42%), which missed. In that order CCSD(T), which lacks that Ti case, is off by 6%, 16%, elevenfold, eightfold and 21%. Four more cases have no calculated rate. Nearly all the rates are of silanes and germanes, and none is of Mo, W, Ru, Rh or Ir, nor of an exchange between centres, a silylation, an addition to an oxo or a transfer of O.", "In 47 random cases with a rate, most of them small, a separate search from other random starts gave one over ten times higher in 1 (2%), by 300,000 times, and over ten times lower in 2.", "DFT refines only the potential's lowest saddle for a stage, unless that fails. "], "molecules": {"Sn(CH3)Cl3": {"spin": "singlet", "reacting_bonds": ["Sn–Cl 2.30 Å, order 1.00"], "charges_e": ["Sn +0.56"], "dipole_D": 3.38, "symmetry_number": 3}, "Al(CH3)3": {"spin": "singlet", "reacting_bonds": ["Al–C 1.96 Å, order 1.05"], "dipole_D": 0.01, "symmetry_number": 6}, "Sn(CH3)2Cl2": {"spin": "singlet", "reacting_bonds": ["Sn–C 2.11 Å, order 1.07"], "charges_e": ["Sn +0.55"], "dipole_D": 3.88, "symmetry_number": 2}, "Al(CH3)2Cl": {"spin": "singlet", "reacting_bonds": ["Al–Cl 2.11 Å, order 1.14"], "charges_e": ["Al +0.58"], "dipole_D": 2.18, "symmetry_number": 2}}, "reaction_enthalpy_at_298_K_kJ_mol": {"ωB97M-V": -83.8, "PW6B95-D3(BJ)": -82.0, "PBE0-D3(BJ)": -82.6, "r²SCAN-D4": -82.5, "CCSD(T)": -87.4, "range": "5.4 kJ/mol, 6% of their mean size", "signs": "agree"}, "of_which_zero_point_kJ_mol": 4.1, "reaction_entropy_at_298_K_J_mol_K": 8.8, "ωB97M-V_reaction_free_energy_at_1_bar_kJ_mol": {"100 °C": -87.3, "200 °C": -88.5, "300 °C": -89.6, "400 °C": -90.8}, "paths": [{"whole_spin": "singlet", "tries": 128, "path": "The lowest found. A lower one may exist.", "stages": [{"saddle_between": "the reactants' complex and the products' complex, by descents in DFT", "imaginary_mode_cm-1": "60i", "enthalpy_over_the_free_reactants_at_298_K_kJ_mol": {"ωB97M-V": -1.2, "PW6B95-D3(BJ)": -6.3, "PBE0-D3(BJ)": -7.1, "r²SCAN-D4": -8.8, "range": "7.6 kJ/mol, of values near zero", "signs": "too near zero to tell"}, "of_which_zero_point_kJ_mol": 9.6, "entropy_at_298_K_J_mol_K": -197.5, "parting": ["Sn–Cl 2.55 Å, order 0.53", "Al–C 2.16 Å, order 0.52"], "forming": ["Sn–C 2.36 Å, order 0.63", "Al–Cl 2.25 Å, order 0.68"], "charge_on_the_first_reactants_atoms_e": -0.03, "structure_Å": "Sn 0.00 0.00 0.00; C 0.12 -1.55 -1.42; H -0.19 -2.48 -0.93; H -0.59 -1.33 -2.24; H 1.14 -1.64 -1.82; Cl -0.81 2.18 -1.05; Cl -2.26 -0.16 0.65; Cl 0.74 -0.43 2.17; Al 1.34 2.20 -1.72; C 1.43 1.31 -3.45; H 0.95 1.94 -4.23; H 2.47 1.14 -3.78; H 0.91 0.34 -3.48; C 2.12 3.92 -1.28; H 1.97 4.18 -0.22; H 1.66 4.73 -1.88; H 3.20 3.95 -1.48; C 2.17 0.88 -0.23; H 2.49 -0.15 0.01; H 2.92 1.13 -1.01; H 2.39 1.50 0.65"}], "lowest_complexes_found": [{"what": "the products' complex", "enthalpy_over_the_free_reactants_at_298_K_kJ_mol": {"ωB97M-V": -154.4, "PW6B95-D3(BJ)": -154.4, "PBE0-D3(BJ)": -154.2, "r²SCAN-D4": -153.4, "range": "1.0 kJ/mol, 1% of their mean size", "signs": "agree"}, "entropy_at_298_K_J_mol_K": -163.2, "parting": ["Sn–Cl 2.98 Å, order 0.24", "Al–C 4.10 Å, order 0.00"], "forming": ["Sn–C 2.10 Å, order 1.11", "Al–Cl 2.20 Å, order 0.82"], "other_bonds_between_the_two": ["Cl–Al 2.38 Å, order 0.50"], "charge_on_the_first_reactants_atoms_e": 0.0}, {"what": "the reactants' complex", "enthalpy_over_the_free_reactants_at_298_K_kJ_mol": {"ωB97M-V": -33.4, "PW6B95-D3(BJ)": -36.0, "PBE0-D3(BJ)": -33.3, "r²SCAN-D4": -32.0, "range": "4.0 kJ/mol, 12% of their mean size", "signs": "agree"}, "entropy_at_298_K_J_mol_K": -165.8, "parting": ["Sn–Cl 2.34 Å, order 0.83", "Al–C 1.97 Å, order 1.02"], "forming": ["Sn–C 3.44 Å, order 0.05", "Al–Cl 2.56 Å, order 0.31"], "charge_on_the_first_reactants_atoms_e": 0.21}]}], "rates": {"°C": [100, 200, 300, 400], "log10_rate_constant_cm3_per_molecule_and_s": {"ωB97M-V": [-16.5, -16.3, -16.1, -15.9], "PW6B95-D3(BJ)": [-15.8, -15.7, -15.6, -15.5], "PBE0-D3(BJ)": [-15.7, -15.6, -15.5, -15.4], "r²SCAN-D4": [-15.4, -15.4, -15.4, -15.3], "range": [1.1, 0.9, 0.7, 0.6]}, "ωB97M-V_log10_chance_per_collision": [-7.0, -6.8, -6.6, -6.5], "ωB97M-V_limited_at_300_°C_by": "a saddle", "ωB97M-V_tunnelling_factor_at_the_highest_saddle": [1.0, 1.0, 1.0, 1.0]}, "doubts": ["Some of these results are doubtful; see the notes after them."], "notes_on_the_results": {"doubts": ["Its highest saddle lies below the free reactants in electronic energy, where transition-state theory overstates the rate. No barrier was sought on the way into the complex before it."]}, "run_times": ["search over shapes, conformers and spins, with the learned potential OrbMol-v2, 4 runs (8 to 13 atoms): 23 to 28 s each on 4 vCPUs (AMD EPYC).", "ωB97X-D3(BJ) relaxations and vibrations, and single points in four functionals, in PySCF, 2 runs (8 to 11 atoms): 223 to 289 s each on 8 vCPUs (AMD EPYC, Intel Xeon).", "ωB97X-D3(BJ) relaxations and vibrations, and single points in four functionals, in PySCF, 2 runs (10 to 13 atoms): 141 to 320 s each on 4 vCPUs (AMD EPYC).", "search for a reaction's path, with the learned potential OrbMol-v2, 2 runs (21 atoms): 729 to 803 s each on 16 vCPUs (AMD EPYC).", "ωB97X-D3(BJ) saddle search and vibrations, and single points in four functionals, in PySCF (21 atoms): 4,751 s on 16 vCPUs (AMD EPYC).", "ωB97X-D3(BJ) relaxation of a complex, its vibrations, and single points in four functionals, in PySCF, 2 runs (21 atoms): 1,607 to 1,648 s each on 16 vCPUs (AMD EPYC, Intel Xeon).", "CCSD(T) in a triple-zeta basis, and MP2 in that and a quadruple-zeta one, in PySCF, 3 runs (8 to 13 atoms): 167 to 520 s each on 8 vCPUs (AMD EPYC).", "CCSD(T) in a triple-zeta basis, and MP2 in that and a quadruple-zeta one, in PySCF (11 atoms): 946 s on 16 vCPUs (AMD EPYC)."]}